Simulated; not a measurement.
{"material": "P4/mmm TiAl(101) on C2/c Bi₂Se₃O₁₀(110)", "family": "metals on semiconductors and insulators", "design": {"substrate": "Bi2Se3O10", "film": "TiAl", "fit": 1}, "method": "One abrupt interface between two stoichiometric slabs in vacuum, at 0 K, with the film strained to the substrate. Indices are on the axes of each space group's standard setting. Each crystal was relaxed beforehand in r²SCAN+rVV10 in VASP. The learned potential PET-MAD ranked its faces and endings, and with D3 chose the arrangement, and but for magnetic metals and some other magnets set the film's thinning and inner displacements and each slab's far face, which DFT holds as they are. r²SCAN+rVV10 in our DFT code (PAW, 480 eV, dipole correction) relaxed up to 6 Å on each side of the interface, and the same atoms of each slab alone, for up to three pairs of endings. The values are those of the pair with the highest work of separation less the cost of its two cuts, which is the potential's less what the bare slabs gain in DFT. Band edges are those of the unstrained bulk crystals in HSE06, plus any spin–orbit shift, lined up by the atoms' potentials in each slab's middle, and followed to the interface along any field there. The spin–orbit shifts of Bi₂Se₃O₁₀ are HSE06's own, on that build. They're how far the whole zone's edges move, against the mean potential, when the coupling is turned on.", "check_against_measurements": {"summary": "The barriers were compared with published measurements on 249 pairs, whatever face was measured and with a pair's two barriers related by its measured gap, and were 0.45 eV off for electrons and 0.53 for holes (root mean square), with the largest misses on wide gaps. Their differences between two substrates under one metal beat predicting none, though for electrons only narrowly without the gaps of over 5 eV, but those between two metals on one substrate didn't: they were 0.44 eV off against 0.38, though 70% of those measured at 0.2 eV or more had the right sign. The works were compared with those of 62 pairs, mostly from liquid drops on ceramics or glass and then raised by 28% (the median by which the solid metals' calculated surface energies exceed their liquids' measured surface tensions), and were 0.76 J/m² too high on average, most of all on nitrides, SiC and diamond, and their differences were worse than predicting none (1.04 against 0.54 J/m²). The dipole is unchecked. Where two metals' barriers were calculated to differ by 0.65 eV or more, the measured difference was typically a third of that, so a ranking of metals is the calculation's, and may not hold in real contacts. The 25 electron barriers that were calculated at 0.6 eV or less, with 1.5 eV or more for holes, were 0.5 eV too low on average. About a fifth of the library was added after this comparison: most of its magnets, ordered alloys and semimetals, every crystal of over 24 atoms, and those with Pr, Nd or a noble gas. Eleven electron barriers with those metals, seven of them Cr's, were then 0.77 eV off, or 0.43 without Cr on BN, which was 2.2 eV too low. Three more were stopped unfinished.", "properties": {"electron barrier": {"bar": "missed, with an error in a change of substrate of 0.63 eV, against a bar of 0.40 and 1.31 for predicting no change", "least_change_taken_as_resolved": "0.65 eV"}, "hole barrier": {"bar": "missed, with an error in a change of substrate of 0.80 eV, against a bar of 0.40 and 1.71 for predicting no change", "least_change_taken_as_resolved": "0.8 eV"}}, "failed": {"a barrier's change between two metals on one substrate": "an error of 0.44 eV, against a bar of 0.40 and 0.38 for predicting no change", "work of separation": "an error in a change of 1.04 J/m², against a bar of 0.45 and 0.54 for predicting no change"}}, "known_limit": "Against measurements of liquid metals on crystals with a gap, this method's works of separation did worse than predicting no change. They are those of ideal, clean faces, and can be many times the measured ones, above all on diamond, SiC and nitrides. Our DFT code often warns that a k-mesh, which is shifted off Γ, lacks the crystal's symmetry. For 107 bulk crystals with that warning, the HSE06 gaps were within 0.1 eV of VASP's. Its effect on the slabs is untested.", "warnings": ["Only those faces of Bi₂Se₃O₁₀ that have small cells were tried, so it may have one of lower energy.", "Nothing tests how far the two crystals would react in time, or whether this interface could be grown. Other faces, endings or oxygen contents can give very different values."], "caution": "Some of these results are doubtful; see the notes after them.", "substrate": {"formula": "Bi2Se3O10", "space_group": "C2/c", "lattice_lengths_A": [15.754, 7.417, 8.029], "face": "(110)", "cells_in_the_ending": 1, "outer_planes_before_relaxing": "O, O at 0.3 Å, Se at 0.6 Å, O at 1.0 Å (the cut goes through a plane of O₂, and leaves it partly filled, with O)", "on_the_relaxed_bare_face": "each element's outermost atom lies at a depth of 0.0 Å for O, 0.4 Å for Se and 1.9 Å for Bi", "hse06_gap_eV": 4.45, "r2scan_rvv10_gap_without_spin_orbit_coupling_eV": 3.95, "spin_orbit_coupling_included": true, "bare_ionisation_energy_eV": 7.98, "bare_electron_affinity_eV": 3.53}, "film": {"formula": "TiAl", "space_group": "P4/mmm", "lattice_lengths_A": [2.806, 2.806, 4.061], "face": "(101)", "cells_in_the_ending": 1, "outer_planes_before_relaxing": "TiAl, TiAl at 2.3 Å", "on_the_relaxed_bare_face": "each element's outermost atom lies at a depth of 0.0 Å for Al and 0.1 Å for Ti", "note": "The lattice lengths are the unstrained crystal's, and the bare levels the strained film's.", "bare_work_function_eV": 4.41}, "fit": "9 cells of TiAl(101) on 2 of Bi₂Se₃O₁₀(110), with [010] along [1-10], in 131.0 Å² and 270 atoms; the film is strained by +3.6% and +1.4% in the plane and −0.9% along its normal", "values": {"electron_barrier_eV": 1.37, "hole_barrier_eV": 3.08, "work_of_separation_J_per_m2": 4.12, "shortest_distance_across_A": 1.75, "interface_dipole_eV": -0.5}, "standard_errors": {}, "definitions": {"electron_barrier_eV": "The substrate's conduction edge less the Fermi level.", "hole_barrier_eV": "The Fermi level less the substrate's valence edge.", "work_of_separation_J_per_m2": "The energy to part the interface into two relaxed slabs, with the film still strained.", "shortest_distance_across_A": "The shortest distance between an atom of the substrate and one of the film.", "interface_dipole_eV": "How far joining raises the film's levels against the substrate's, from where a common vacuum level puts them."}, "search": ["the learned potential PET-MAD, with D3's dispersion, relaxed 32 placings, and has a work of separation of 3.37 J/m² for this one", "Bi₂Se₃O₁₀ ends, before relaxing and in one cell of its face, in O, O at 0.3 Å, Se at 0.6 Å, O at 1.0 Å (the cut goes through a plane of O₂, and leaves it partly filled, with O)", "TiAl ends, before relaxing and in one cell of its face, in TiAl, TiAl at 2.3 Å", "TiAl's (101) is (111) on the fcc-like axes that are often used for it"], "other_endings": [], "bonding": "shortest distance across 1.75 Å (Al–O, the film's atom first); contacts within 1.17 times their covalent radii and 0.7 Å of both atoms' shortest: Al–O 4.6 per nm² at 1.75–1.90 Å, Ti–O 11.4 per nm² at 1.85–1.98 Å, Ti–Se 3.8 per nm² at 2.43–2.66 Å, Al–Se 1.5 per nm² at 2.48–2.50 Å, Al–Bi 0.8 per nm² at 2.75 Å", "structure": {"cell_A": [[-3.039, 8.159, 0.0], [-13.018, -8.159, 0.0], [0.0, 0.0, 44.8]], "symbols": "O O Se O Bi Se O O O O Se O O O Bi Bi O O O Se O O O O Se Bi O Se O O O O Se O Bi Se O O O O Se O O O Bi Bi O O O Se O O O O Se Bi O Se O O O O Se O Bi Se O O O O Se O O O Bi Bi O O O Se O O O O Se Bi O Se O O O O Se O Bi Se O O O O Se O O O Bi Bi O O O Se O O O O Se Bi O Se O O O O Se O Bi Se O O O O Se O O O Bi Bi O O O Se O O O O Se Bi O Se O O O O Se O Bi Se O O O O Se O O O Bi Bi O O O Se O O O O Se Bi O Se O O Ti Al Ti Al Ti Al Ti Al Ti Al Ti Al Ti Al Ti Al Ti Al Ti Al Ti Al Ti Al Ti Al Ti Al Ti Al Ti Al Ti Al Ti Al Ti Al Ti Al Ti Al Ti Al Ti Al Ti Al Ti Al Ti Al Ti Al Ti Al Ti Al Ti Al Ti Al Ti Al Ti Al Ti Al Ti Al Ti Al Ti Al Ti Al Ti Al Ti Al Ti Al Ti Al Ti Al Ti Al Ti Al", "substrate_atoms": 180, "positions_from_the_learned_potential_A": [[-1.88, 3.97, 7.0], [-7.41, 4.83, 7.62], [-5.93, -2.82, 7.42], [-4.75, 4.72, 8.28], [-3.01, 3.43, 8.87], [-5.07, 6.4, 8.43], [-3.49, 0.77, 8.77], [-3.56, 6.99, 8.86], [-6.11, -0.12, 8.77], [-6.4, -2.96, 9.16], [-4.95, 0.8, 9.49], [-0.91, 2.33, 9.55], [-5.36, 2.4, 9.5], [-5.97, 6.28, 9.92], [-6.91, 4.25, 10.07], [-7.16, -1.37, 10.59], [-3.29, 4.76, 10.87], [-0.87, 0.13, 11.23], [-5.0, 0.24, 11.06], [-1.03, 1.76, 11.11], [-5.05, -2.7, 11.66], [-7.87, 2.53, 11.93], [-5.62, 4.17, 11.98], [-2.55, 2.01, 11.69], [-4.02, 4.43, 12.42], [-3.19, -0.47, 12.5], [-4.12, 6.11, 12.94], [-8.06, 4.95, 13.33], [-6.81, -0.14, 13.34], [-6.68, -2.99, 13.65], [-4.39, 1.03, 13.66], [-4.26, -1.81, 13.96], [-6.05, 1.26, 13.97], [-1.96, 0.1, 14.37], [-2.93, 6.66, 14.79], [-2.03, 1.76, 14.96], [-3.68, 4.23, 15.3], [-8.4, 1.88, 15.33], [-6.42, 3.77, 15.54], [-5.97, 0.76, 15.67], [-5.05, 4.41, 16.21], [-6.11, -2.19, 16.26], [-5.13, 6.05, 16.41], [-2.79, 1.45, 16.46], [-3.91, -0.52, 16.71], [-7.16, 1.93, 17.2], [-0.25, -0.03, 17.45], [-8.97, 3.53, 17.5], [-4.96, 3.6, 17.66], [-6.02, -2.99, 17.7], [-5.1, 0.66, 18.25], [-4.65, -2.36, 18.38], [-2.67, -0.47, 18.59], [-2.4, 5.34, 18.61], [-1.01, -0.34, 18.95], [-3.15, 2.91, 19.12], [-1.08, 1.32, 19.54], [-5.02, 0.16, 19.94], [-6.81, 3.23, 19.95], [-6.68, 0.38, 20.26], [-4.39, 4.4, 20.26], [-4.26, 1.56, 20.57], [-6.05, 4.63, 20.58], [-1.96, 3.47, 20.98], [-7.99, 1.89, 21.34], [-2.06, 5.15, 21.54], [-3.51, 7.66, 22.02], [-8.49, 4.38, 22.69], [-3.09, -1.16, 22.27], [-5.95, 4.09, 22.25], [-1.81, -0.38, 22.96], [-6.54, 1.54, 23.32], [-2.0, 1.24, 23.1], [-2.99, 4.81, 22.98], [-4.12, 2.76, 23.13], [-6.84, 5.28, 23.95], [-7.76, 3.86, 25.52], [-5.98, -1.21, 23.45], [-4.67, 7.09, 24.47], [-5.95, 0.24, 24.2], [-5.0, 4.11, 24.66], [-4.36, 0.65, 24.41], [-2.52, 3.2, 24.92], [-6.82, 0.14, 25.61], [-8.94, 2.68, 25.39], [-3.35, 5.31, 25.32], [-8.97, 2.18, 27.39], [-3.56, 1.15, 26.91], [-6.29, 3.17, 27.86], [-5.6, 6.48, 27.62], [-6.87, -4.19, 7.0], [-12.4, -3.33, 7.62], [-13.96, -2.82, 7.42], [-9.74, -3.44, 8.28], [-8.0, -4.72, 8.87], [-10.06, -1.76, 8.43], [-11.52, 0.77, 8.77], [-8.55, -1.16, 8.86], [-14.14, -0.12, 8.77], [-14.42, -2.96, 9.16], [-12.98, 0.8, 9.49], [-8.94, 2.33, 9.55], [-10.35, -5.76, 9.5], [-10.96, -1.88, 9.92], [-11.9, -3.91, 10.07], [-15.19, -1.37, 10.59], [-8.28, -3.4, 10.87], [-8.9, 0.13, 11.23], [-13.03, 0.24, 11.06], [-9.06, 1.76, 11.11], [-13.07, -2.7, 11.66], [-12.86, -5.63, 11.93], [-10.61, -3.99, 11.98], [-10.58, 2.01, 11.69], [-9.01, -3.73, 12.42], [-11.22, -0.47, 12.5], [-9.11, -2.05, 12.94], [-13.05, -3.21, 13.33], [-14.83, -0.14, 13.34], [-14.71, -2.99, 13.65], [-12.42, 1.03, 13.66], [-12.29, -1.81, 13.96], [-11.03, -6.9, 13.97], [-9.98, 0.1, 14.37], [-7.92, -1.5, 14.79], [-10.06, 1.76, 14.96], [-8.67, -3.93, 15.3], [-13.39, -6.27, 15.33], [-11.4, -4.39, 15.54], [-14.0, 0.76, 15.67], [-10.04, -3.75, 16.21], [-14.14, -2.19, 16.26], [-10.12, -2.11, 16.41], [-10.82, 1.45, 16.46], [-11.94, -0.52, 16.71], [-12.15, -6.23, 17.2], [-8.28, -0.03, 17.45], [-13.96, -4.63, 17.5], [-9.95, -4.55, 17.66], [-14.05, -2.99, 17.7], [-13.13, 0.66, 18.25], [-12.68, -2.36, 18.38], [-10.7, -0.47, 18.59], [-7.39, -2.82, 18.61], [-9.04, -0.34, 18.95], [-11.18, 2.91, 19.12], [-9.11, 1.32, 19.54], [-13.05, 0.16, 19.94], [-11.8, -4.93, 19.95], [-14.71, 0.38, 20.26], [-9.38, -3.75, 20.26], [-12.29, 1.56, 20.57], [-11.03, -3.53, 20.58], [-9.98, 3.47, 20.98], [-12.95, -6.29, 21.31], [-6.8, -3.2, 21.8], [-8.72, -0.38, 22.17], [-13.49, -2.82, 22.01], [-11.3, -1.02, 22.67], [-10.96, -4.06, 22.32], [-10.01, -0.08, 23.15], [-14.08, 1.18, 24.76], [-10.34, 1.52, 23.02], [-8.07, -3.28, 22.92], [-9.22, -4.92, 23.72], [-12.05, -2.84, 23.95], [-13.02, -4.99, 23.99], [-14.74, -1.4, 24.39], [-9.66, -0.38, 24.76], [-13.96, -0.32, 25.36], [-10.01, -3.32, 24.9], [-12.46, -0.99, 25.53], [-7.34, -4.59, 25.44], [-14.78, -0.37, 26.93], [-13.92, -5.42, 25.33], [-8.34, -1.91, 25.68], [-13.67, -3.95, 26.34], [-11.53, 1.2, 26.86], [-11.86, -5.42, 27.59], [-9.09, -4.06, 27.87], [-3.58, 2.74, 37.69], [-13.77, -5.89, 37.8], [-13.42, -4.21, 35.45], [-2.24, 1.68, 35.47], [-1.91, 3.34, 33.19], [-3.75, 1.08, 33.19], [-3.47, 2.72, 30.96], [-13.57, -5.84, 30.88], [-13.28, -4.19, 28.22], [-2.04, 1.72, 28.74], [-8.26, 0.93, 37.69], [-5.43, 0.46, 37.8], [-5.08, 2.13, 35.45], [-6.91, -0.13, 35.47], [-6.59, 1.53, 33.19], [-8.42, -0.74, 33.19], [-8.09, 0.92, 30.86], [-5.27, 0.44, 30.88], [-4.9, 2.11, 28.64], [-6.78, -0.22, 28.64], [-12.93, -0.89, 37.69], [-10.1, -1.35, 37.8], [-9.75, 0.32, 35.45], [-11.59, -1.95, 35.47], [-11.27, -0.29, 33.19], [-13.1, -2.55, 33.19], [-12.82, -0.91, 30.97], [-9.98, -1.29, 30.86], [-9.65, 0.38, 28.41], [-11.54, -1.93, 28.69], [-2.57, 0.02, 37.69], [-15.79, -0.45, 37.8], [-12.4, -6.93, 35.45], [-4.26, 7.12, 35.47], [-0.9, 0.62, 33.19], [-2.73, -1.64, 33.19], [-2.44, 0.02, 30.94], [-15.63, -0.44, 30.92], [-12.32, -6.99, 28.59], [-4.19, 7.12, 28.72], [-7.24, -1.79, 37.69], [-4.41, -2.26, 37.8], [-4.06, -0.59, 35.45], [-5.9, -2.85, 35.47], [-5.58, -1.19, 33.19], [-7.41, -3.46, 33.19], [-7.13, -1.81, 30.98], [-4.25, -2.28, 30.87], [-3.92, -0.65, 28.62], [-5.84, -2.76, 28.68], [-11.92, -3.6, 37.69], [-9.09, -4.07, 37.8], [-8.74, -2.4, 35.45], [-10.58, -4.66, 35.47], [-10.26, -3.01, 33.19], [-12.09, -5.27, 33.19], [-11.76, -3.6, 30.89], [-8.93, -4.08, 30.96], [-8.64, -2.33, 28.65], [-10.58, -4.72, 28.66], [-4.59, 5.46, 37.69], [-14.78, -3.17, 37.8], [-14.43, -1.49, 35.45], [-3.25, 4.4, 35.47], [-2.93, 6.06, 33.19], [-4.76, 3.79, 33.19], [-4.46, 5.43, 30.95], [-14.59, -3.19, 30.86], [-14.43, -1.49, 28.6], [-3.08, 4.41, 28.74], [-9.27, 3.65, 37.69], [-6.44, 3.18, 37.8], [-6.09, 4.85, 35.45], [-7.93, 2.59, 35.47], [-7.6, 4.25, 33.19], [-9.44, 1.98, 33.19], [-9.15, 3.65, 30.86], [-6.29, 3.19, 30.99], [-5.87, 4.89, 28.55], [-7.78, 2.6, 28.69], [-10.91, -6.32, 37.69], [-11.12, 1.37, 37.8], [-10.77, 3.04, 35.45], [-12.6, 0.77, 35.47], [-9.24, -5.73, 33.19], [-14.11, 0.17, 33.19], [-10.77, -6.33, 30.93], [-10.93, 1.4, 30.83], [-10.59, 3.04, 28.32], [-12.54, 0.68, 28.86]], "relaxed_positions_A": [[-1.88, 3.97, 7.0], [-7.41, 4.83, 7.62], [-5.93, -2.82, 7.42], [-4.75, 4.72, 8.28], [-3.01, 3.43, 8.87], [-5.07, 6.4, 8.43], [-3.49, 0.77, 8.77], [-3.56, 6.99, 8.86], [-6.11, -0.12, 8.77], [-6.4, -2.96, 9.16], [-4.95, 0.8, 9.49], [-0.91, 2.33, 9.55], [-5.36, 2.4, 9.5], [-5.97, 6.28, 9.92], [-6.91, 4.25, 10.07], [-7.16, -1.37, 10.59], [-3.29, 4.76, 10.87], [-0.87, 0.13, 11.23], [-5.0, 0.24, 11.06], [-1.03, 1.76, 11.11], [-5.05, -2.7, 11.66], [-7.87, 2.53, 11.93], [-5.62, 4.17, 11.98], [-2.55, 2.01, 11.69], [-4.02, 4.43, 12.42], [-3.19, -0.47, 12.5], [-4.12, 6.11, 12.94], [-8.06, 4.95, 13.33], [-6.81, -0.14, 13.34], [-6.68, -2.99, 13.65], [-4.39, 1.03, 13.66], [-4.26, -1.81, 13.96], [-6.05, 1.26, 13.97], [-1.96, 0.1, 14.37], [-2.93, 6.66, 14.79], [-2.03, 1.76, 14.96], [-3.68, 4.23, 15.3], [-8.4, 1.88, 15.33], [-6.42, 3.77, 15.54], [-5.97, 0.76, 15.67], [-5.05, 4.41, 16.21], [-6.11, -2.19, 16.26], [-5.13, 6.05, 16.41], [-2.79, 1.45, 16.46], [-3.91, -0.52, 16.71], [-7.16, 1.93, 17.2], [-0.25, -0.03, 17.45], [-8.97, 3.53, 17.5], [-4.96, 3.6, 17.66], [-6.02, -2.99, 17.7], [-5.1, 0.66, 18.25], [-4.65, -2.36, 18.38], [-2.67, -0.47, 18.59], [-2.4, 5.34, 18.61], [-1.01, -0.34, 18.95], [-3.15, 2.91, 19.12], [-1.08, 1.32, 19.54], [-5.02, 0.16, 19.94], [-6.81, 3.23, 19.95], [-6.68, 0.38, 20.26], [-4.39, 4.4, 20.26], [-4.26, 1.56, 20.57], [-6.05, 4.63, 20.58], [-1.96, 3.47, 20.98], [-7.98, 1.86, 21.39], [-1.91, 5.15, 21.53], [-3.64, 7.66, 21.86], [-8.39, 4.6, 22.46], [-3.26, -0.96, 22.19], [-5.92, 4.18, 22.27], [-1.91, -0.3, 22.83], [-6.22, 1.54, 22.98], [-1.98, 1.33, 23.05], [-2.87, 4.86, 22.98], [-4.13, 2.84, 23.17], [-6.91, 5.35, 23.97], [-7.97, 4.02, 25.42], [-5.94, -1.13, 23.72], [-4.73, 7.1, 24.3], [-5.92, 0.42, 24.23], [-4.96, 4.24, 24.65], [-4.36, 0.89, 24.55], [-2.57, 3.28, 25.18], [-6.94, 0.7, 25.45], [-8.78, 2.55, 24.98], [-3.24, 5.47, 25.1], [-8.88, 1.35, 27.9], [-3.21, 0.38, 27.01], [-6.02, 2.33, 28.03], [-5.29, 5.66, 27.79], [-6.87, -4.19, 7.0], [-12.4, -3.33, 7.62], [-13.96, -2.82, 7.42], [-9.74, -3.44, 8.28], [-8.0, -4.72, 8.87], [-10.06, -1.76, 8.43], [-11.52, 0.77, 8.77], [-8.55, -1.16, 8.86], [-14.14, -0.12, 8.77], [-14.42, -2.96, 9.16], [-12.98, 0.8, 9.49], [-8.94, 2.33, 9.55], [-10.35, -5.76, 9.5], [-10.96, -1.88, 9.92], [-11.9, -3.91, 10.07], [-15.19, -1.37, 10.59], [-8.28, -3.4, 10.87], [-8.9, 0.13, 11.23], [-13.03, 0.24, 11.06], [-9.06, 1.76, 11.11], [-13.07, -2.7, 11.66], [-12.86, -5.63, 11.93], [-10.61, -3.99, 11.98], [-10.58, 2.01, 11.69], [-9.01, -3.73, 12.42], [-11.22, -0.47, 12.5], [-9.11, -2.05, 12.94], [-13.05, -3.21, 13.33], [-14.83, -0.14, 13.34], [-14.71, -2.99, 13.65], [-12.42, 1.03, 13.66], [-12.29, -1.81, 13.96], [-11.03, -6.9, 13.97], [-9.98, 0.1, 14.37], [-7.92, -1.5, 14.79], [-10.06, 1.76, 14.96], [-8.67, -3.93, 15.3], [-13.39, -6.27, 15.33], [-11.4, -4.39, 15.54], [-14.0, 0.76, 15.67], [-10.04, -3.75, 16.21], [-14.14, -2.19, 16.26], [-10.12, -2.11, 16.41], [-10.82, 1.45, 16.46], [-11.94, -0.52, 16.71], [-12.15, -6.23, 17.2], [-8.28, -0.03, 17.45], [-13.96, -4.63, 17.5], [-9.95, -4.55, 17.66], [-14.05, -2.99, 17.7], [-13.13, 0.66, 18.25], [-12.68, -2.36, 18.38], [-10.7, -0.47, 18.59], [-7.39, -2.82, 18.61], [-9.04, -0.34, 18.95], [-11.18, 2.91, 19.12], [-9.11, 1.32, 19.54], [-13.05, 0.16, 19.94], [-11.8, -4.93, 19.95], [-14.71, 0.38, 20.26], [-9.38, -3.75, 20.26], [-12.29, 1.56, 20.57], [-11.03, -3.53, 20.58], [-9.98, 3.47, 20.98], [-12.9, -6.29, 21.41], [-6.87, -3.15, 21.79], [-8.61, -0.42, 21.99], [-13.35, -2.95, 21.97], [-11.21, -1.24, 22.18], [-10.96, -4.14, 22.26], [-9.94, -0.54, 22.97], [-14.37, 1.01, 23.34], [-10.31, 1.01, 23.39], [-7.96, -3.4, 23.05], [-9.13, -5.23, 23.39], [-11.74, -3.05, 24.04], [-13.2, -4.83, 24.03], [-15.43, 0.21, 25.76], [-9.7, -1.5, 24.29], [-13.97, 0.08, 24.66], [-10.31, -4.37, 24.84], [-14.24, -1.52, 24.26], [-7.54, -5.2, 25.26], [-13.75, -0.89, 27.74], [-14.0, -5.49, 25.34], [-7.32, -2.13, 26.67], [-13.43, -4.36, 26.59], [-11.04, -0.24, 26.74], [-11.53, -6.12, 27.7], [-8.68, -5.19, 27.96], [-3.23, 1.92, 37.9], [-13.42, -6.71, 38.02], [-13.07, -5.03, 35.67], [-1.89, 0.86, 35.68], [-1.56, 2.52, 33.4], [-3.4, 0.26, 33.4], [-3.07, 1.89, 31.15], [-13.2, -6.67, 31.09], [-12.92, -4.93, 28.37], [-1.65, 0.88, 28.86], [-7.91, 0.11, 37.9], [-5.08, -0.36, 38.02], [-4.73, 1.31, 35.67], [-6.56, -0.95, 35.68], [-6.24, 0.71, 33.4], [-8.07, -1.56, 33.4], [-7.75, 0.13, 31.12], [-4.91, -0.33, 31.09], [-4.53, 1.42, 28.76], [-6.42, -0.95, 28.99], [-12.58, -1.71, 37.9], [-9.75, -2.17, 38.02], [-9.4, -0.5, 35.67], [-11.24, -2.77, 35.68], [-10.92, -1.11, 33.4], [-12.75, -3.37, 33.4], [-12.42, -1.74, 31.14], [-9.6, -2.16, 31.09], [-9.21, -0.46, 28.65], [-11.12, -2.8, 28.93], [-2.22, -0.8, 37.9], [-15.44, -1.27, 38.02], [-12.06, -7.75, 35.67], [-3.91, 6.3, 35.68], [-0.55, -0.2, 33.4], [-2.38, -2.46, 33.4], [-2.1, -0.8, 31.13], [-15.29, -1.23, 31.11], [-12.16, -7.9, 27.59], [-3.84, 6.31, 28.78], [-6.89, -2.61, 37.9], [-4.06, -3.08, 38.02], [-3.71, -1.41, 35.67], [-5.55, -3.67, 35.68], [-5.23, -2.01, 33.4], [-7.06, -4.28, 33.4], [-6.78, -2.61, 31.18], [-3.91, -3.03, 31.1], [-3.58, -1.4, 28.76], [-5.48, -3.51, 28.87], [-11.57, -4.43, 37.9], [-8.74, -4.89, 38.02], [-8.39, -3.22, 35.67], [-10.23, -5.48, 35.68], [-9.91, -3.83, 33.4], [-11.74, -6.09, 33.4], [-11.36, -4.45, 31.09], [-8.58, -4.89, 31.2], [-8.31, -3.53, 28.85], [-10.19, -5.72, 28.86], [-4.24, 4.64, 37.9], [-14.43, -3.99, 38.02], [-14.08, -2.31, 35.67], [-2.9, 3.58, 35.68], [-2.58, 5.24, 33.4], [-4.41, 2.97, 33.4], [-4.07, 4.64, 31.1], [-14.23, -4.04, 31.11], [-14.09, -2.35, 28.92], [-2.75, 3.57, 28.94], [-8.92, 2.83, 37.9], [-6.09, 2.36, 38.02], [-5.74, 4.03, 35.67], [-7.58, 1.77, 35.68], [-7.25, 3.43, 33.4], [-9.09, 1.16, 33.4], [-8.78, 2.89, 31.1], [-5.93, 2.4, 31.18], [-5.73, 4.1, 28.74], [-7.51, 1.8, 28.9], [-10.56, -7.14, 37.9], [-10.77, 0.55, 38.02], [-10.42, 2.22, 35.67], [-12.25, -0.05, 35.68], [-8.89, -6.55, 33.4], [-13.76, -0.65, 33.4], [-10.37, -7.2, 31.1], [-10.57, 0.53, 31.07], [-10.35, 2.08, 26.94], [-12.36, -0.23, 28.86]], "largest_force_eV_per_A": 0.608}, "notes_on_the_results": {"warnings": ["Bi₂Se₃O₁₀'s bare levels, and so the dipole, are those of its partly filled plane, and may be far from a real surface's. So may the line-up, where the crystals hardly bond.", "The joined cell has rearranged, moving an atom of Se in Bi₂Se₃O₁₀ by 4.3 Å and an atom of Ti in TiAl by 1.9 Å, and another search could end elsewhere.", "The crystals have begun to react or mix, and the values include that. These atoms have lost at least half of their shortest bonds to their own crystal, and are bonded to the other: 5 O of Bi₂Se₃O₁₀ (from Se to Al), 2 Se of Bi₂Se₃O₁₀ (from O to Ti), 1 O of Bi₂Se₃O₁₀ (from Se to Ti) and 1 Bi of Bi₂Se₃O₁₀ (from O to Al).", "Relaxation hadn't settled in the joined cell (0.61 eV/Å).", "The comparison with measurements had no search of the whole zone, and took every spin–orbit shift from r²SCAN, so it doesn't test how the edges of Bi₂Se₃O₁₀ are found here."]}, "run_times": ["structure search with the learned potential PET-MAD and D3 (270 atoms): 1,116 s on 16 vCPUs (AMD EPYC).", "r²SCAN+rVV10 potentials and edges of a bulk crystal in our DFT code (30 atoms): 12 s on 16 vCPUs (AMD EPYC).", "HSE06 band edges of a bulk crystal in our DFT code (30 atoms): 10 s on 60 vCPUs (AMD EPYC).", "r²SCAN+rVV10 relaxation of a slab in our DFT code, 5 runs (90 to 270 atoms): 45 to 3,956 s each on 16 vCPUs (AMD EPYC, Intel Xeon).", "r²SCAN+rVV10 single point of a slab in our DFT code (270 atoms): 454 s on 60 vCPUs (Intel Xeon).", "r²SCAN+rVV10 single point of a slab in our DFT code, 2 runs (90 to 180 atoms): 58 to 281 s each on 16 vCPUs (AMD EPYC, Intel Xeon).", "HSE06 band edges of Bi₂Se₃O₁₀, at listed points and over the zone, in our DFT code (30 atoms): 31 s on 16 vCPUs (Intel Xeon).", "HSE06 band edges of Bi₂Se₃O₁₀ over the zone, without and with spin–orbit coupling, each started from r²SCAN, in our DFT code (30 atoms): 659 s on 16 vCPUs (Intel Xeon)."]}